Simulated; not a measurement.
{"series": "Wet etching by HF with acetic acid, with 3 further water molecules: Si–N(SiH₃)₂, with NH₂ or OH on the centre", "what_changes": "the number of OH groups on the centre", "about": "These values are gathered from the members' own records, and the series may have further members that aren't given here. A pair of members is compared in the methods that have both. The methods disagree on it if two put it in opposite orders, each by more than any stated margin, and it's otherwise too close to tell if one is within that margin. Signs are counted likewise. A percentage is null where the mean size is within the margin. Agreement between methods doesn't show that they're right.", "quantities": [{"quantity": "the free-energy barrier at 25 °C, in kJ/mol, as the largest rise from the separate reactants, their complex or an intermediate", "methods_and_checks": ["Each cluster is a free molecule, whose name gives the bond that breaks after a dash, or as atoms 1 and 2 of its SMILES, and one step's rate isn't a film's etch rate. The functionals' values are def2-TZVPD single points by PySCF 2.15.1, in SMD water unless another continuum is named, on B3LYP-D4's structures, which a learned potential proposed, and with B3LYP-D4's vibrations. Any CCSD(T) is Psi4 1.11's DLPNO, with MP2's correction to the basis limit and ωB97M-V's solvation. The separate reactants are the cluster alone, and the etchant with its waters, each at 1 mol/L but for water, which is pure. Every method's barrier is along the path whose top is the lowest found by ωB97M-V, though it may start from a minimum beside that path, and every method's highest free energy is on that same path, which needn't be the lowest by the other methods. These calculations missed their check against measurements. ωB97M-V's barriers are 13 kJ/mol (17%) off on average for molecules in water, and order 49 of 53 clearly different pairs rightly, but its differences are about as far off as the measured ones are large. Against films' etch rates it's 27 kJ/mol (30%) off for Si, Ge and their compounds, and 44 (54%) too low for metals' oxides. It orders only 24 of 35 clear pairs of films rightly, and wrongly makes nitride faster than silica in dilute HF, and Ge slower than Si in H₂O₂.", "The etchant's parts start together, and the cost of bringing them together from a dilute bath is left out."]}, {"quantity": "the path's highest free energy above the separate reactants at 25 °C, in kJ/mol", "methods_and_checks": ["Each cluster is a free molecule, whose name gives the bond that breaks after a dash, or as atoms 1 and 2 of its SMILES, and one step's rate isn't a film's etch rate. The functionals' values are def2-TZVPD single points by PySCF 2.15.1, in SMD water unless another continuum is named, on B3LYP-D4's structures, which a learned potential proposed, and with B3LYP-D4's vibrations. Any CCSD(T) is Psi4 1.11's DLPNO, with MP2's correction to the basis limit and ωB97M-V's solvation. The separate reactants are the cluster alone, and the etchant with its waters, each at 1 mol/L but for water, which is pure. Every method's barrier is along the path whose top is the lowest found by ωB97M-V, though it may start from a minimum beside that path, and every method's highest free energy is on that same path, which needn't be the lowest by the other methods. These calculations missed their check against measurements. ωB97M-V's barriers are 13 kJ/mol (17%) off on average for molecules in water, and order 49 of 53 clearly different pairs rightly, but its differences are about as far off as the measured ones are large. Against films' etch rates it's 27 kJ/mol (30%) off for Si, Ge and their compounds, and 44 (54%) too low for metals' oxides. It orders only 24 of 35 clear pairs of films rightly, and wrongly makes nitride faster than silica in dilute HF, and Ge slower than Si in H₂O₂.", "The etchant's parts start together, and the cost of bringing them together from a dilute bath is left out."], "members": [{"member": "Si(NH₂)₃–N(SiH₃)₂", "ωB97M-V": 3.9, "PBE0-D3(BJ)": 6.5, "r²SCAN-D4": 2.6, "LC-ωPBE-D3(BJ)": 3.2, "ωB97M-V in C-PCM": 19.0}, {"member": "Si(OH)₃–N(SiH₃)₂", "ωB97M-V": 63.4, "PBE0-D3(BJ)": 64.8, "r²SCAN-D4": 54.1, "LC-ωPBE-D3(BJ)": 65.3, "ωB97M-V in C-PCM": 71.8}], "agreement": {"margin": 4.0, "all methods": {"on_each_member's_sign": {"agree": 1, "disagree": 0, "too_close_to_tell": 1}, "on_each_pair's_order": {"agree": 1, "disagree": 0}}, "PBE0-D3(BJ) against ωB97M-V": {"on_each_member's_sign": {"agree": 1, "disagree": 0, "too_close_to_tell": 1}, "on_each_pair's_order": {"agree": 1, "disagree": 0}, "mean_difference": 2.0, "mean_absolute_difference_as_percent_of_the_mean_size": 5.9, "mean_absolute_difference_in_changes_between_members_as_percent_of_their_mean_size": 2.0}, "r²SCAN-D4 against ωB97M-V": {"on_each_member's_sign": {"agree": 1, "disagree": 0, "too_close_to_tell": 1}, "on_each_pair's_order": {"agree": 1, "disagree": 0}, "mean_difference": -5.3, "mean_absolute_difference_as_percent_of_the_mean_size": 15.8, "mean_absolute_difference_in_changes_between_members_as_percent_of_their_mean_size": 13.4}, "LC-ωPBE-D3(BJ) against ωB97M-V": {"on_each_member's_sign": {"agree": 1, "disagree": 0, "too_close_to_tell": 1}, "on_each_pair's_order": {"agree": 1, "disagree": 0}, "mean_difference": 0.6, "mean_absolute_difference_as_percent_of_the_mean_size": 3.9, "mean_absolute_difference_in_changes_between_members_as_percent_of_their_mean_size": 4.4}, "ωB97M-V in C-PCM against ωB97M-V": {"on_each_member's_sign": {"agree": 1, "disagree": 0, "too_close_to_tell": 1}, "on_each_pair's_order": {"agree": 1, "disagree": 0}, "mean_difference": 11.8, "mean_absolute_difference_as_percent_of_the_mean_size": 34.9, "mean_absolute_difference_in_changes_between_members_as_percent_of_their_mean_size": 11.3}}}]}